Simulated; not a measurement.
{"property": "ideal shear strength", "host": "Mo2C", "host_structure": "ζ-Fe2N-type", "load": "shear on (0 1 0) along [1 0 0]", "series": ["Ideal strengths of ζ-Fe2N-type Mo2C", "The ideal strength of ζ-Fe2N-type crystals in shear on (0 1 0) along [1 0 0]"], "definition": "The crystal's (0 1 0) planes, whose normal is z, are sheared evenly towards [1 0 0], which is x, with its atoms and the other five stresses relaxed. The ideal strength is the first peak of the true stress against the engineering strain, along a path that keeps the cell's periodicity and the symmetry that the load leaves. It is an upper bound for a crystal with no defects, and real ones usually fail far below it.", "method": "r²SCAN, PBEsol and RPBE each relaxed the crystal and followed its own path, in VASP 6.6.1 (a patched build), in a cell of 12 atoms with 648 k-points and Methfessel–Paxton smearing of 0.2 eV. All values are from plane waves to 600 eV and the PAW datasets Mo_sv_GW and C_GW_new. Stresses were corrected for the basis's Pulay stress. An optimiser of ours relaxed whatever the load's symmetry leaves free, until what was left should change the stress by about 1% or 0.02 GPa, though a point, even the peak, can be some 6% high where the crystal is about to give way. The highest point was then nudged, within that symmetry, and relaxed again more tightly. A fall of under 2% or 0.12 GPa isn't counted as a peak. The peak is the highest calculated point, so its strain can be off by half a step, and its stress can be about 2% low. The runs had no spin, and at the highest stress a start from parallel moments found no lower state. r²SCAN's path was tested near its highest stress, and further back if it was unstable there. The test took the phonons by finite displacements (Phonopy), at Γ alone, and long waves in every direction from the elastic constants under that stress. It misses instabilities at other wavevectors, and any that has healed by that strain. Wavevectors are in the conventional cell's reciprocal vectors. A long wave's stiffness isn't given where a phonon at Γ is imaginary. There is no spin–orbit coupling, zero-point motion or temperature.", "known_errors": "On the cases calculated so far, the main method missed its check against published measurements, most of them taken from abstracts or at second hand: a crystal's lowest limit in shear differed from the stress at an indenter's first pop-in by 38% (1.9 GPa) at the median of 22 crystals, and was the higher in 12, and the order was right in 83% of the pairs whose measurements differ by over 30%. In a sample of cases, a finer k-mesh with less smearing moved most peaks by under 1%, but several metals' by up to 7%. Where a curve pauses, the mesh can also decide whether that pause counts as the first peak, and so change the value severalfold. Single points in a second code, our DFT code, on the same structures gave most peak stresses within 2%, and all over 1 GPa within 6%. A metal's first slope is less certain than its peak. ", "peak_stress_GPa": {"r2SCAN": 26.1, "PBEsol": 29.2, "RPBE": 25.1}, "agreement": "The methods span 4.1 GPa, or 15% of their mean size.", "strain_at_the_peak_percent": {"r2SCAN": 24.5, "PBEsol": 24.5, "RPBE": 24.5}, "how_the_path_ends": {"r2SCAN, PBEsol and RPBE": "The stress passes through a smooth peak."}, "earlier_instability": "In r²SCAN the path becomes unstable at very roughly 14.1% strain and 22.0 GPa, which is 84% of its highest stress, by a long elastic wave that runs along about (0, -1, 0) in x, y and z and moves the atoms along (-1, 0, -0.1), or else by a phonon at Γ, which is imaginary in the same test. The tests place it only between 21.9 and 24.3 GPa. Beyond that the crystal would leave this path. It may fail there, or turn into a less symmetric form that carries more, which wasn't followed.", "peak_stress_over_modulus_under_this_load_r2SCAN": 0.138, "unstrained_crystal": {"space_group": "Pbcn (60)", "conventional_cell_to_which_the_indices_refer": {"r2SCAN": {"a_ang": 4.722, "b_ang": 6.053, "c_ang": 5.211}, "PBEsol": {"a_ang": 4.707, "b_ang": 6.009, "c_ang": 5.179}, "RPBE": {"a_ang": 4.763, "b_ang": 6.086, "c_ang": 5.245}}, "modulus_under_this_load_from_the_elastic_constants_r2SCAN_GPa": 190, "the_same_from_a_parabola_through_the_path's_first_three_points_r2SCAN_GPa": 191, "structure_r2SCAN": {"cell_ang": [[4.722, 0.0, 0.0], [0.0, 0.0, 6.053], [0.0, -5.211, 0.0]], "atoms_ang": ["Mo 1.158 -0.414 0.738", "Mo 1.204 -3.020 2.289", "Mo 3.565 -2.192 0.738", "Mo 3.519 -4.797 2.289", "Mo 3.565 -4.797 5.315", "Mo 3.519 -2.192 3.764", "Mo 1.158 -3.020 5.315", "Mo 1.204 -0.414 3.764", "C 0.000 -1.303 2.286", "C 2.361 -3.908 0.741", "C 0.000 -3.908 3.767", "C 2.361 -1.303 5.312"]}}, "path_r2SCAN": {"columns": ["strain_percent", "stress_GPa", "energy_meV_per_atom", "volume_change_percent", "strain_along_z_percent", "the_Mo–C_bond_that_stretches_most_ang"], "rows": ["0.0 | 0.0 | 0.0 | 0.0 | 0.0 | 2.104", "1.4 | 2.65 | 1.4 | 0.0 | 0.0 | 2.114", "3.5 | 6.56 | 8.9 | 0.1 | 0.0 | 2.131", "7.0 | 12.7 | 35.1 | 0.3 | 0.1 | 2.163", "10.5 | 18.0 | 76.6 | 0.6 | 0.2 | 2.198", "14.0 | 21.9 | 129.9 | 1.0 | 0.1 | 2.236", "17.5 | 24.3 | 190.4 | 1.6 | -0.2 | 2.278", "21.0 | 25.4 | 255.3 | 2.3 | -0.4 | 2.327", "24.5 | 26.1 | 325.0 | 3.4 | 0.0 | 2.359", "28.0 | 25.2 | 398.9 | 4.8 | 0.5 | 2.361"]}, "tests_of_stability_r2SCAN": {"columns": ["strain_percent", "lowest_phonon", "stiffness_of_the_softest_long_wave_GPa"], "rows": ["14.0 | 2.33 THz at Γ | 29.5", "17.5 | 0.34i THz at Γ | –", "21.0 | 0.97i THz at Γ | –"]}, "path_PBEsol_strain_percent_and_stress_GPa": "0.0 0.0; 1.4 2.78; 3.5 6.89; 7.0 13.4; 10.5 19.0; 14.0 23.5; 17.5 26.6; 21.0 28.4; 24.5 29.2; 28.0 28.5; 31.5 22.6", "path_RPBE_strain_percent_and_stress_GPa": "0.0 0.0; 1.4 2.51; 3.5 6.2; 7.0 12.0; 10.5 17.1; 14.0 21.0; 17.5 23.5; 21.0 24.6; 24.5 25.1; 28.0 24.1", "at_the_highest_stress_r2SCAN": {"space_group": "P2_1/c (14)", "stresses_xx_yy_zz_yz_xz_xy_GPa_tension_positive": [0.0, 0.0, 0.0, 0.0, 26.1, 0.0], "bonds_in_the_cell_with_their_lengths_unstrained_and_here_ang": ["4 Mo–C: 2.10 to 2.36", "4 Mo–C: 2.13 to 2.35", "4 Mo–C: 2.10 to 2.16", "4 Mo–C: 2.10 to 2.15", "4 Mo–C: 2.13 to 2.03", "4 Mo–C: 2.10 to 2.00"], "structure": {"cell_ang": [[4.911, 0.0, 0.0], [1.483, 0.0, 6.053], [0.0, -5.183, 0.0]], "atoms_ang": ["Mo 1.256 -0.290 0.600", "Mo 1.941 -2.882 2.427", "Mo 3.930 -2.120 0.651", "Mo 4.178 -4.712 2.375", "Mo 5.138 -4.892 5.453", "Mo 4.453 -2.301 3.626", "Mo 2.464 -3.062 5.402", "Mo 2.216 -0.471 3.678", "C 0.535 -1.268 2.227", "C 2.662 -3.859 0.799", "C 0.948 -3.915 3.826", "C 3.731 -1.324 5.254"]}}, "run_times": ["r²SCAN relaxation of the crystal, in VASP (12 atoms): 1,795 s on 32 vCPUs (AMD EPYC).", "r²SCAN relaxations along the path, in VASP, 5 runs (12 atoms): 1,136 to 2,516 s each on 32 vCPUs (AMD EPYC, Intel Xeon).", "r²SCAN single point at the peak, and a trial of moments, in VASP (12 atoms): 1,339 s on 32 vCPUs (AMD EPYC).", "r²SCAN phonons and stiffness of the unstrained crystal, in VASP (24 atoms): 9,174 s on 32 vCPUs (AMD EPYC).", "r²SCAN phonons and stiffness of the strained crystal, in VASP, 3 runs (12 atoms): 7,479 to 9,223 s each on 32 vCPUs (AMD EPYC).", "PBEsol relaxation of the crystal, in VASP (12 atoms): 360 s on 32 vCPUs (AMD EPYC).", "PBEsol relaxations along the path, in VASP, 3 runs (12 atoms): 555 to 1,918 s each on 32 vCPUs (AMD EPYC, Intel Xeon).", "RPBE relaxation of the crystal, in VASP (12 atoms): 312 s on 32 vCPUs (AMD EPYC).", "RPBE relaxations along the path, in VASP, 3 runs (12 atoms): 782 to 1,724 s each on 32 vCPUs (AMD EPYC)."]}